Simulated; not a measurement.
{"reaction": "Ni(CH2CHCH2)2 + BH3 → NiH(CH2CHCH2) + BH2CH2CHCH2", "what": "Exchange of ligands in the gas: CH2CHCH2 on Ni changes places with H on the B of BH3.", "abbreviations": {"CH2CHCH2": "allyl"}, "about": "One reaction of two uncharged molecules in the gas. The first is a precursor for atomic layer or chemical vapour deposition, a fragment of one or the product of its earlier exchanges, and the other a co-reactant, etchant, by-product or radical that it may meet. Such reactions run where doses overlap, and are only analogues of those on a surface. The reaction was listed by rule, so the same pair may react faster in another way, and its molecules may never have been made. Each is taken as a monomer, though some, such as BH3 and many of Al's, dimerise. Formulas show which atoms are joined, and no multiple bonds.", "method": {"program": "PySCF 2.15.1, in Gaussian basis sets with density fitting. Elements beyond Kr have scalar-relativistic core potentials, and lighter ones no relativity.", "search": "The learned potential OrbMol-v2 searched each molecule's shapes, conformers and spins. It sought the path from random guesses with the bonds half made, and by drawing the free molecules together, and followed each saddle down on both sides. Isomers of one complex are taken to interconvert freely.", "structures": "The lowest few forms of each molecule and the lowest path's saddles were relaxed in ωB97X-D3(BJ), in def2-TZVP with def2-SVP on C and H. So were that path's intermediates, and the reactants' complex and the deepest one where the potential binds them by over 34 kJ/mol, in one whole spin. That functional also gave the harmonic vibrations (by finite differences), the dipoles, the Mayer bond orders and the Hirshfeld charges, whose free atoms are spherical, spin-restricted Hartree–Fock ones.", "energies": "Single points on those structures in def2-TZVPD, with no counterpoise correction. ωB97M-V is the main method, and each molecule has the spin that is lowest in it. Open shells are unrestricted, and so is a singlet saddle, pair's complex or molecule with a partly filled d shell, where ωB97X-D3(BJ) finds that lower. Those states were tested for stability only in that functional, from which the others start. The d⁰ molecules of Cr, Ru and Os were tested too, unless a doubt says otherwise, but are taken as open shells only where all four functionals prefer that by 8 kJ/mol or more, since exact exchange favours it. Other singlet molecules are restricted and untested. r²SCAN has no exact exchange, and usually puts barriers too low. Spin–orbit coupling is left out, but for the levels of free O, OH and halogen atoms, which are from separate first-order PBE0 runs in our DFT code.", "CCSD(T)": "On restricted Hartree–Fock orbitals with a frozen core, in def2-TZVPP, plus MP2's change on going to def2-QZVPP. It isn't extrapolated to a complete basis. Transition metals' outer s and p shells, and the d shells of Ga to Br and In to I, are correlated in these valence bases with no counterpoise correction, which overbinds their saddles and complexes (by up to 26 kJ/mol, or 39%, in a few tests in MP2).", "thermal_terms": "Ideal gases at 1 bar, of rigid rotors with unscaled harmonic vibrations, each in one conformer. The entropy of modes under about 100 cm⁻¹ is damped by Grimme's formula. All the methods share these terms.", "rates": "Transition-state theory from the free reactants over each saddle, with Eckart's tunnelling. That is in series with their meeting, as hard spheres 5 Å across, and with the products' parting, by detailed balance with such a meeting (or for a single product, with its falling apart at kT/h). They're forward rates, in the limit of high pressure, with any complex in a steady state. An error of 10 kJ/mol changes one eightfold at 300 °C. The shared entropies' error can be tenfold too, and isn't in the spread."}, "known_errors": ["Against measurements on small molecules, ωB97M-V missed three of our five marks. Its reaction enthalpies are off by 7 kJ/mol on average (8%) in 27 cases with no transition metal, which passed, and by 20 (24%) in 14 with one, which missed. Its 16 rates of abstraction are off threefold on average, which passed. Its 12 other rates are off twentyfold, and their changes between like cases by 106%, which missed. The worst are its only two of transition metals: Ti(NMe2)4 with NH3 is ten million times too slow, for no known reason, and Fe(CO)4 with H2, which changes spin, 20,000 times too fast. Its 20 activation energies are off by 7 kJ/mol (42%), which missed. In that order CCSD(T), which lacks that Ti case, is off by 6%, 16%, elevenfold, eightfold and 21%. Four more cases have no calculated rate. Nearly all the rates are of silanes and germanes, and none is of Mo, W, Ru, Rh or Ir, nor of an exchange between centres, a silylation, an addition to an oxo or a transfer of O.", "In 47 random cases with a rate, most of them small, a separate search from other random starts gave one over ten times higher in 1 (2%), by 300,000 times, and over ten times lower in 2.", "DFT refines only the potential's lowest saddle for a stage, unless that fails. "], "molecules": {"Ni(CH2CHCH2)2": {"spin": "singlet", "reacting_bonds": ["Ni–C 1.97 Å, order 0.49; summed over that group's 3 donor atoms, 1.75"], "charges_e": ["Ni +0.10"], "dipole_D": 0.0, "symmetry_number": 2}, "BH3": {"spin": "singlet", "reacting_bonds": ["B–H 1.20 Å, order 0.98"], "charges_e": ["B +0.18"], "dipole_D": 0.0, "symmetry_number": 6}, "NiH(CH2CHCH2)": {"spin": "singlet", "other_spins_over_it_kJ_mol": {"triplet": {"ωB97M-V": 28.4, "PW6B95-D3(BJ)": 27.1, "PBE0-D3(BJ)": 21.4, "r²SCAN-D4": 45.0}}, "reacting_bonds": ["Ni–H 1.49 Å, order 0.83"], "charges_e": ["Ni +0.13"], "dipole_D": 2.23, "symmetry_number": 1}, "BH2CH2CHCH2": {"spin": "singlet", "reacting_bonds": ["B–C 1.57 Å, order 1.07"], "charges_e": ["B +0.10"], "dipole_D": 1.34, "symmetry_number": 1}}, "reaction_enthalpy_at_298_K_kJ_mol": {"ωB97M-V": 112.9, "PW6B95-D3(BJ)": 116.4, "PBE0-D3(BJ)": 115.4, "r²SCAN-D4": 134.1, "CCSD(T)": 141.9, "range": "29.0 kJ/mol, 23% of their mean size", "signs": "agree"}, "of_which_zero_point_kJ_mol": 3.9, "reaction_entropy_at_298_K_J_mol_K": 52.1, "ωB97M-V_reaction_free_energy_at_1_bar_kJ_mol": {"100 °C": 93.4, "200 °C": 88.2, "300 °C": 83.1, "400 °C": 78.0}, "paths": [{"whole_spin": "singlet", "tries": 80, "path": "The lowest found. A lower one may exist.", "stages": [{"no_barrier": "On the potential the free reactants can fall together into an intermediate with both the old and the new bonds with no barrier. ωB97X-D3(BJ) single points at 22 places on that approach, from +4 to -120 kJ/mol over those molecules in their lowest spins, show none over 4 kJ/mol, though one between two of them wouldn't show, and that functional and basis tend to bind more than ωB97M-V does."}, {"no_barrier": "On the potential the free products can fall together into an intermediate with both the old and the new bonds with no barrier. ωB97X-D3(BJ) single points at 27 places on that approach, from +5 to -194 kJ/mol over those molecules in their lowest spins, show none over 4 kJ/mol, though one between two of them wouldn't show, and that functional and basis tend to bind more than ωB97M-V does."}], "lowest_complexes_found": [{"what": "an intermediate with both the old and the new bonds", "enthalpy_over_the_free_reactants_at_298_K_kJ_mol": {"ωB97M-V": -107.5, "PW6B95-D3(BJ)": -109.8, "PBE0-D3(BJ)": -119.2, "r²SCAN-D4": -116.1, "range": "11.7 kJ/mol, 10% of their mean size", "signs": "agree"}, "entropy_at_298_K_J_mol_K": -146.4, "parting": ["Ni–C 2.16 Å, order 0.46; summed over that group's 3 donor atoms, 0.85", "B–H 1.32 Å, order 0.58"], "forming": ["Ni–H 1.65 Å, order 0.39", "B–C 1.63 Å, order 1.00"], "other_bonds_between_the_two": ["Ni–B 2.15 Å, order 0.34", "Ni–H 2.00 Å, order 0.13"], "charge_on_the_first_reactants_atoms_e": 0.25}]}], "rates": {"no_saddle": "The methods enter only by the reaction's free energy, so their agreement says nothing of the rate's error.", "°C": [100, 200, 300, 400], "log10_rate_constant_cm3_per_molecule_and_s": {"ωB97M-V": [-22.5, -19.1, -16.9, -15.4], "PW6B95-D3(BJ)": [-23.0, -19.5, -17.2, -15.6], "PBE0-D3(BJ)": [-22.9, -19.4, -17.1, -15.6], "r²SCAN-D4": [-25.5, -21.5, -18.8, -17.0], "CCSD(T)": [-26.6, -22.3, -19.6, -17.6], "range": [4.1, 3.2, 2.7, 2.2]}, "ωB97M-V_log10_chance_per_collision": [-13.3, -10.0, -7.8, -6.3], "ωB97M-V_limited_at_300_°C_by": "the products' parting, so this is only a ceiling, and the need to line up can make the real rate far lower"}, "doubts": ["Some of these results are doubtful; see the notes after them."], "notes_on_the_results": {"doubts": ["CCSD(T) is unsure for Ni(CH2CHCH2)2, whose T1 diagnostic is 0.046.", "CCSD(T) is unsure for NiH(CH2CHCH2), whose T1 diagnostic is 0.063."]}, "run_times": ["search over shapes, conformers and spins, with the learned potential OrbMol-v2, 4 runs (4 to 17 atoms): 12 to 75 s each on 4 vCPUs (AMD EPYC, Intel Xeon).", "ωB97X-D3(BJ) relaxations and vibrations, and single points in four functionals, in PySCF, 2 runs (10 to 17 atoms): 413 to 743 s each on 8 vCPUs (AMD EPYC, Intel Xeon).", "ωB97X-D3(BJ) relaxations and vibrations, and single points in four functionals, in PySCF, 2 runs (4 to 11 atoms): 14 to 222 s each on 4 vCPUs (AMD EPYC, Intel Xeon).", "search for a reaction's path, with the learned potential OrbMol-v2 (21 atoms): 736 s on 16 vCPUs (AMD EPYC).", "ωB97X-D3(BJ) single points along a path, in PySCF, 2 runs (21 atoms): 832 to 1,210 s each on 8 vCPUs (Intel Xeon).", "ωB97X-D3(BJ) relaxation of a complex, its vibrations, and single points in four functionals, in PySCF (21 atoms): 1,147 s on 8 vCPUs (AMD EPYC).", "CCSD(T) in a triple-zeta basis, and MP2 in that and a quadruple-zeta one, in PySCF (17 atoms): 2,393 s on 32 vCPUs (AMD EPYC).", "CCSD(T) in a triple-zeta basis, and MP2 in that and a quadruple-zeta one, in PySCF (4 atoms): 5 s on 4 vCPUs (AMD EPYC).", "CCSD(T) in a triple-zeta basis, and MP2 in that and a quadruple-zeta one, in PySCF, 2 runs (10 to 11 atoms): 140 to 546 s each on 8 vCPUs (Intel Xeon)."]}